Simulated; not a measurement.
{"series": "Adsorption of SiH3(NSi2H6) on monoclinic ZrO₂(-111)", "what_changes": "how the surface is ended", "about": "These values are gathered from the members' own records, and the series may have further members that aren't given here. A pair of members is compared in the methods that have both. The methods disagree on it if two put it in opposite orders, each by more than any stated margin, and it's otherwise too close to tell if one is within that margin. Signs are counted likewise. A percentage is null where the mean size is within the margin. Agreement between methods doesn't show that they're right.", "quantities": [{"quantity": "adsorption energy, in eV", "methods_and_checks": ["Plane-wave PAW DFT, with one adsorbate in a periodic slab's cell. A learned potential proposed the poses, r²SCAN+rVV10 relaxed the best, and the other functionals took its lowest structure, which they relaxed again on metals and left as it was elsewhere, so another form may be lower in them. Each value is for the lowest structure found in which the adsorbate stays whole, counted from the clean slab and the free adsorbate, and is negative for binding. A member that reacted in every start, or in effect in its lowest structure, is missing. Reactions weren't searched for and no barrier was calculated, so a member with no remark on a lower product may be only metastable too. Members can also differ in their cell, as each one's coverage shows, and unlike surfaces in their slab's thickness and in how fully they're ended."], "members": [{"member": "bare monoclinic ZrO₂(-111)", "note": "0.8 per nm²; N bonded to the surface's Zr at 2.37 Å; the search also met a lower product of a reaction, at -2.47 eV in r²SCAN+rVV10; its class is unchecked against measurements", "r²SCAN+rVV10": -1.6, "rev-vdW-DF2": -1.26, "RPBE-D3": -1.14, "HSE06-D3": -2.0, "ωB97M-V": -1.72}, {"member": "fluorinated monoclinic ZrO₂(-111), with 18.0 F per nm²", "note": "0.8 per nm²; H bonded to the surface's Zr at 2.18 Å, with 1 Zr–F bond of the slab opened; counted from a metastable form of the clean slab; its class is unchecked against measurements", "r²SCAN+rVV10": -0.64, "rev-vdW-DF2": -0.56, "RPBE-D3": -0.57, "HSE06-D3": -0.89, "ωB97M-V": -0.69}, {"member": "hydroxylated monoclinic ZrO₂(-111), with 4.5 bridging OH per nm²", "note": "0.8 per nm²; N bonded to the surface's Zr at 2.50 Å; its class is unchecked against measurements", "r²SCAN+rVV10": -1.45, "rev-vdW-DF2": -1.05, "RPBE-D3": -1.03, "HSE06-D3": -1.93, "ωB97M-V": -1.54}], "agreement": {"margin": 0.05, "all methods": {"on_each_member's_sign": {"agree": 3, "disagree": 0}, "on_each_pair's_order": {"agree": 3, "disagree": 0}}, "rev-vdW-DF2 against r²SCAN+rVV10": {"on_each_member's_sign": {"agree": 3, "disagree": 0}, "on_each_pair's_order": {"agree": 3, "disagree": 0}, "mean_difference": 0.273, "mean_absolute_difference_as_percent_of_the_mean_size": 22.2, "mean_absolute_difference_in_changes_between_members_as_percent_of_their_mean_size": 33.3}, "RPBE-D3 against r²SCAN+rVV10": {"on_each_member's_sign": {"agree": 3, "disagree": 0}, "on_each_pair's_order": {"agree": 3, "disagree": 0}, "mean_difference": 0.317, "mean_absolute_difference_as_percent_of_the_mean_size": 25.7, "mean_absolute_difference_in_changes_between_members_as_percent_of_their_mean_size": 40.6}, "HSE06-D3 against r²SCAN+rVV10": {"on_each_member's_sign": {"agree": 3, "disagree": 0}, "on_each_pair's_order": {"agree": 3, "disagree": 0}, "mean_difference": -0.377, "mean_absolute_difference_as_percent_of_the_mean_size": 30.6, "mean_absolute_difference_in_changes_between_members_as_percent_of_their_mean_size": 24.0}, "ωB97M-V against r²SCAN+rVV10": {"on_each_member's_sign": {"agree": 3, "disagree": 0}, "on_each_pair's_order": {"agree": 3, "disagree": 0}, "mean_difference": -0.0867, "mean_absolute_difference_as_percent_of_the_mean_size": 7.0, "mean_absolute_difference_in_changes_between_members_as_percent_of_their_mean_size": 7.3}}}]}